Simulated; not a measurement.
{"formula": "Sc5Sb2P", "space_group": "Pnma", "property": "plasma frequency and Fermi velocity", "method": {"name": "r²SCAN", "program": "The DFT code and BoltzTraP2 26.3.1", "known_error": "In our tests on 28 metals, its plasma frequencies missed the measured ones by 13% in the median and were mostly too high, most of all in the magnets Fe and FeSn, at 1.7 and 2.6 times the measured."}, "notes": ["BoltzTraP2 interpolated the bands from 972 irreducible k-points. The sums over the Fermi surface are at 300 K, without spin–orbit coupling. The plasma frequency is Drude's, unscreened. All electrons are taken to have one mean free path λ, which isn't calculated. Correlations that make electrons heavier are left out."], "structure": {"cell": {"a": 11.174, "b": 8.357, "c": 7.393}, "sites": [["Sc", "4c", 0.0012, 0.25, 0.0399], ["Sc", "4c", 0.2064, 0.25, 0.3491], ["Sc", "4c", 0.2947, 0.25, 0.8703], ["Sc", "8d", 0.0635, 0.0518, 0.6845], ["Sb", "8d", 0.1728, 0.511, 0.0741], ["P", "4c", 0.4832, 0.25, 0.0756]], "relaxed_in": "r²SCAN", "starting_structure": "a guess, made by putting other elements into another crystal's structure, and relaxing or resizing it with learned potentials"}, "values": {"plasma_frequency_eV": 1.23, "rms_fermi_velocity_1e5_m_per_s": 1.38, "resistivity_times_mean_free_path_1e-16_ohm_m2": 48.1, "lowest_plasma_frequency_eV": 1.15, "highest_plasma_frequency_eV": 1.29, "resistivity_times_mean_free_path_along_best_axis_1e-16_ohm_m2": 42.7, "resistivity_times_mean_free_path_along_worst_axis_1e-16_ohm_m2": 52.1}, "ground_state": {"method": "r²SCAN", "program": "dft", "energy_above_hull_meV_per_atom": 0, "magnetic_order": "none"}, "notes_on_the_results": {"notes": ["The plasma frequency is 1.29 eV along a, 1.24 along b and 1.15 along c, with a root mean square of 1.23. On their own k-mesh, these sums have 0.65 states per eV and atom at the Fermi level.", "The resistivity times λ is 42.7 × 10⁻¹⁶ Ω m² along a, 50.7 along c and 52.1 along b, with a harmonic mean of 48.1."]}, "run_times": {"this_property": ["r²SCAN single point with band energies, 10 runs (32 atoms, 72 k-points): from 18 s (bands at 30 k-points) to 3.5 min (bands at 486 k-points) on 16 vCPUs, summing to 17 min.", "BoltzTraP2, band interpolation and Boltzmann transport, 5 runs (32 atoms, 15 bands): from 3 s (30 irreducible k-points) to 7 s (972 irreducible k-points) on 4 vCPUs (Intel Xeon), summing to 20 s.", "Together these used 4.6 vCPU-hours."]}}